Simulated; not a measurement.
{"solid": "MoO2", "about": "A crystal that was tested as a rival to conductors in their atomic layer deposition. It may be unstable, or no solid at these temperatures. It was relaxed from a database's structure, with no shaking. No other forms were searched, so this needn't be the lowest or the usual one.", "method": "Plane-wave PAW DFT, with no Hubbard U or spin–orbit coupling. rev-vdW-DF2 made the structures, and the other functionals are single points on those. Each energy had a search for lower electronic states, and is extrapolated to no smearing. optB88-vdW is close kin to rev-vdW-DF2, so their agreement shows little, and RPBE has no dispersion, which leaves layered and molecular crystals strained or unbound. Every functional's thermal terms come from rev-vdW-DF2's harmonic phonons (by phonopy), at a fixed volume, with no electronic, magnetic or configurational entropy. Melting, sublimation and other changes of phase are ignored.", "lab_check": "This sort of solid hasn't been checked against measurements here.", "formation_in_eV_an_atom": {"from": "solid Mo and O₂ as an ideal gas at 1 bar", "static_energy": {"rev-vdW-DF2": -2.091, "r²SCAN+rVV10": -2.161, "optB88-vdW": -2.187, "RPBE": -1.729}, "agreement_on_that": "The methods agree on the sign, and range over 0.46 eV an atom, or 22% of their mean.", "enthalpy_at_298_K": {"rev-vdW-DF2": -2.079, "r²SCAN+rVV10": -2.149, "optB88-vdW": -2.175, "RPBE": -1.717}, "free_energy_at_200_°C": {"rev-vdW-DF2": -1.773, "r²SCAN+rVV10": -1.843, "optB88-vdW": -1.87, "RPBE": -1.411}, "free_energy_at_300_°C": {"rev-vdW-DF2": -1.71, "r²SCAN+rVV10": -1.78, "optB88-vdW": -1.806, "RPBE": -1.348}, "free_energy_at_400_°C": {"rev-vdW-DF2": -1.648, "r²SCAN+rVV10": -1.717, "optB88-vdW": -1.744, "RPBE": -1.285}}, "in_rev-vdW-DF2": {"space_group": "P2_1/c (14)", "volume_in_Å³_an_atom": 11.04, "shortest_distances_in_Å": {"Mo–Mo": 2.499, "Mo–O": 1.972, "O–O": 2.715}, "structure": {"cell": {"a_Å": 5.556, "b_Å": 4.879, "c_Å": 5.646, "alpha": 90.0, "beta": 120.089, "gamma": 90.0}, "fractional_positions": "Mo 0.2689 0.4929 0.2848; Mo 0.2689 0.0071 0.7848; Mo 0.7311 0.5071 0.7152; Mo 0.7311 0.9929 0.2152; O 0.3882 0.7823 0.1221; O 0.3882 0.7177 0.6221; O 0.6118 0.2823 0.3779; O 0.6118 0.2177 0.8779; O 0.1090 0.3029 0.9072; O 0.1090 0.1971 0.4072; O 0.8910 0.8029 0.5928; O 0.8910 0.6971 0.0928"}, "phonons": {"atoms_in_the_supercell": 72, "highest_in_cm⁻¹_with_no_LO–TO_splitting": 746, "zero_point_energy_in_eV_an_atom": 0.073, "entropy_at_298_K_in_J/K_a_mole_of_formula_units": 46.5}}, "run_times": ["rev-vdW-DF2 relaxation of a crystal (12 atoms): 12 s on 16 vCPUs (AMD EPYC).", "rev-vdW-DF2 single point, with a search for lower electronic states (12 atoms): 19 s on 16 vCPUs (AMD EPYC).", "r²SCAN+rVV10 single point, with a search for lower electronic states (12 atoms): 36 s on 16 vCPUs (AMD EPYC).", "optB88-vdW single point, with a search for lower electronic states (12 atoms): 16 s on 16 vCPUs (AMD EPYC).", "RPBE single point, with a search for lower electronic states (12 atoms): 14 s on 16 vCPUs (AMD EPYC).", "rev-vdW-DF2 forces for phonopy's finite displacements, in the DFT code (72 atoms): 112 s on 16 vCPUs (AMD EPYC)."]}